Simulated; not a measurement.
{"series": "Ge in place of Ta at the dislocations of Ta", "what_changes": "the dislocation", "about": "These values are gathered from the members' own records, and the series may have further members that aren't given here. A pair of members is compared in the methods that have both. The methods disagree on it if two put it in opposite orders, each by more than any stated margin, and it's otherwise too close to tell if one is within that margin. Signs are counted likewise. A percentage is null where the mean size is within the margin. Agreement between methods doesn't show that they're right.", "quantities": [{"quantity": "the binding energy at the best place found, in eV (positive for attraction)", "methods_and_checks": ["Plane-wave PAW DFT, on periodic arrays of dislocations 1 to 4 nm apart. PBEsol relaxed the structures, or RPBE those of Fe, Co and Ni, and the other methods are single points. This kind of calculation narrowly missed its check against measurements. r²SCAN gave 9 of 13 bindings within a factor of 1.5 (median error 18%), while H in Al, N in Fe, O in Ta and Ag in Al were 36 to 70% too weak. Differences between like cases had 13 of 16 signs right, but a median error of 53%, where 50% was allowed. That covers only the hosts Al, Fe, Ni, Cu, Ag, Ta and W."], "members": [{"member": "1/2⟨111⟩ 71° mixed dislocation", "PBEsol": 0.91, "r²SCAN": 0.97, "RPBE": 0.91}, {"member": "1/2⟨111⟩ edge dislocation", "PBEsol": 0.82, "r²SCAN": 0.82, "RPBE": 0.77}, {"member": "1/2⟨111⟩ screw dislocation", "PBEsol": 0.44, "r²SCAN": 0.46, "RPBE": 0.44}, {"member": "⟨100⟩ edge dislocation", "PBEsol": 1.84, "r²SCAN": 1.94, "RPBE": 1.77}], "agreement": {"margin": 0.03, "all methods": {"on_each_member's_sign": {"agree": 4, "disagree": 0}, "on_each_pair's_order": {"agree": 6, "disagree": 0}}, "r²SCAN against PBEsol": {"on_each_member's_sign": {"agree": 4, "disagree": 0}, "on_each_pair's_order": {"agree": 6, "disagree": 0}, "mean_difference": 0.045, "mean_absolute_difference_as_percent_of_the_mean_size": 4.5, "mean_absolute_difference_in_changes_between_members_as_percent_of_their_mean_size": 7.9}, "RPBE against PBEsol": {"on_each_member's_sign": {"agree": 4, "disagree": 0}, "on_each_pair's_order": {"agree": 6, "disagree": 0}, "mean_difference": -0.03, "mean_absolute_difference_as_percent_of_the_mean_size": 3.0, "mean_absolute_difference_in_changes_between_members_as_percent_of_their_mean_size": 6.1}}}]}